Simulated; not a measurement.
{"series": "Thermal ALD from MoOCl4 and Si2H6", "what_changes": "the film or its face", "about": "These values are gathered from the members' own records, and the series may have further members that aren't given here. A pair of members is compared in the methods that have both. The methods disagree on it if two put it in opposite orders, each by more than any stated margin, and it's otherwise too close to tell if one is within that margin. Signs are counted likewise. A percentage is null where the mean size is within the margin. Agreement between methods doesn't show that they're right.", "quantities": [{"quantity": "the lowest temperature at which the film grows, limited or not, in K", "methods_and_checks": ["Our own mean-field simulations of thermal ALD on one face of the film, every 25 °C from 50 to 650 °C, with rate constants from plane-wave DFT: rev-vdW-DF2's structures and vibrations, and each functional's single points. Doses are 10 Pa of the precursor for 2 s and 100 Pa of each co-reactant for 10 s. optB88-vdW is close kin to rev-vdW-DF2, and RPBE has no dispersion, which can give a molecule a false barrier to landing. The model has only the film's own surface and buries free carbon only where a quantity says so, so it can miss the decomposition that ends a real window. It assumes that by-products never return, so that an uphill cycle can run, that a dose of Si or B limits itself, and that just one layer of a compound film can react in a cycle, and mixes freely. It also assumes that H and a co-reactant's own species don't crowd the precursor's, though in DFT's layers they do. Many windows rest on that, so a note gives rev-vdW-DF2's value with shared crowding where it differs. Each cycle has its own list of steps, whose choice can change a carbon-bearing precursor's growth hundreds of times, and decide whether there is any. A full layer can jam, since a step's products need their whole size in it, which can give a false lack of growth. Growth can be very sensitive to those sizes: making one residue 7% smaller cut one cycle's a hundredfold, and giving fragments that differ only in H their own sizes, in place of one, moved some onsets by over 200 K, in several functionals alike. Growth counts as the film's where it's near its composition, the precursor doesn't go on depositing with its residues, and no one foreign solid stays favoured, with over one atom a nm² of its foreign elements on the face, through all the doses (in unlimited growth, the precursor's) of the last cycle, or of most of the last ones where they swing. One usually is after some dose, so a real film may be impure. Growth doesn't count as self-limited where a longer dose of the precursor, or of a co-reactant with Al or Zn, was found to raise the deposit steeply, to several layers. All four functionals put every checked deposition from a halide, a carbonyl or RuO4 too far uphill, by about half of its enthalpy's mean size, so a lack of growth, or etching, may be false even where they agree. This model missed our pass mark against published processes (70% of each outcome right, and temperatures within 50 K, better than guessing their median and 75% in order). So did an earlier version, whose cases guided its changes. It ran at its own doses, on flat faces, and is fitted to no case, but wasn't built blind to any. Growth counted, self-limited or not, at any temperature that the paper tried, unless one foreign solid stayed favoured. The figures are rev-vdW-DF2's. Its new cases are too few for a pass. Of 6 processes that grew the metal, it grew it in 3, but all of those are just old cases with one more dose. In 6 that grew an oxide or a nitride, it grew no metal, but nothing else either. For 7 precursors, its temperatures of decomposition were a mean 219 K from the published ones (42% of the absolute temperature; +162 K with its sign), or 120 K (23%; +40 K) if their carbon can become graphite, against 85 K for guessing their median. Many of the published ones are only upper bounds, and one is disputed. On the old cases, which are no test of the changes, it grew the metal in 19 of the 24 that did (RPBE in 4, and rev-vdW-DF2 in 2 if every adsorbate crowds every other), and wrongly in 3 of the 11 that didn't. It was off by 78 K (16%; +58 K) in 18 lowest reported temperatures of growth, against 47 K for guessing, and by 267 K (50%; +255 K) in 8 of decomposition, or 126 K (24%; +37 K) with graphite, against 86 K. Temperatures outside 50 to 650 °C count as those ends, and without graphite 9 of the 15 precursors didn't decompose below 650 °C. Most of the processes that grew the metal burn the ligands of Ru, Rh or Ir, and none confirms the model's growth from a chloride, or of a silicide or an aluminide. The model also missed our pass mark on published processes for Co, Cu, Ni, Pt, W and four nitrides, with no silicide or aluminide among them. They were listed beforehand, but the model was then changed after runs on closely related cycles, and a few weren't calculated. In rev-vdW-DF2 it grew the metal in 13 of 15 that did (7 if every adsorbate crowds every other, and 4 in RPBE), though two of those were only a Cu precursor's own decomposition. The count stayed at 13 until more of nitrogen's steps were added, which made it 14, but that came after these results had been seen, so the gain is no test. It grew the metal in just 2 of 12 more that had been set aside as poorer tests. It grew a conducting nitride in 2 of 10 that did, and only from 450 °C. Of 28 that gave an oxide, another nitride or nothing, it wrongly grew the conductor in 11 (4 with that crowding), and nothing in 14. With O₂ or O₃ as the only co-reactant, all 12 processes of Co, Cu, Ni and W really gave oxides, but it gave the metal in 7. It was off by a mean 122 K (23% of the absolute temperature; +89 K with its sign) in 11 lowest reported temperatures of growth, most of all on the nitrides, against 79 K for guessing their median. In 11 temperatures of decomposition, many only bounds and none on Cu or Ni, it was off by 264 K (51%; +264 K), or 135 K (26%; +84 K) with graphite, against 66 K. Those figures count as 650 °C the 2 that didn't grow below that, and the 7 that didn't decompose (1 with graphite)."], "members": [{"member": "Mo(110)", "note": "None up to 923 K in rev-vdW-DF2, r²SCAN+rVV10 and optB88-vdW. The cycles already deposit from 823 K in rev-vdW-DF2 (solid SiO2) and 848 K in optB88-vdW (solid SiO2), and only the favouring of that solid keeps this from counting. How much of it would form wasn't calculated. MoOCl3 or SiO leaves as fast as its vapour pressure in the model allows at 550 to 650 °C in rev-vdW-DF2; 50 and 550 to 650 °C in optB88-vdW; 425 to 525 °C in RPBE. That rate is an upper bound, and the pressure can be several powers of ten off, so any etching, onset or end of growth there is unsure. Near or below the simulated amounts of O*, DFT's layers rebuild the face or react, so their saturation is unsure, and a real face may go on reacting.", "RPBE": 773.0}, {"member": "Mo(111)", "note": "None up to 923 K in rev-vdW-DF2, r²SCAN+rVV10, optB88-vdW and RPBE. The cycles already deposit from 498 K in rev-vdW-DF2 (solid MoSi2), 473 K in optB88-vdW (solid MoSi2) and 448 K in RPBE (solid MoSi2), and only the favouring of that solid keeps this from counting. How much of it would form wasn't calculated. At 200 °C in optB88-vdW the cycles don't settle, but swing, and their mean is given. Such swings need the model's uniform layer, and may not be real."}, {"member": "Mo(321)", "note": "None up to 923 K in rev-vdW-DF2, r²SCAN+rVV10, optB88-vdW and RPBE. The cycles already deposit from 323 K in optB88-vdW (solid SiO2) and 448 K in RPBE (solid SiO2), and only the favouring of that solid keeps this from counting. How much of it would form wasn't calculated. In the model all sites are alike, and each fragment and top has the best place that was found, so on this face every site can act as the step's edge, and the terraces have no paths of their own. MoO3 or MoOCl3 or SiO leaves as fast as its vapour pressure in the model allows at 550 to 650 °C in rev-vdW-DF2; 50 and 550 to 650 °C in optB88-vdW; 300 and 425 to 500 °C in RPBE. That rate is an upper bound, and the pressure can be several powers of ten off, so any etching, onset or end of growth there is unsure. At 275 to 300 °C in RPBE the cycles don't settle, but swing, and their mean is given. Such swings need the model's uniform layer, and may not be real. Up to 400 °C the film is etched as MoOCl3 in only some functionals (50 to 150 and 325 to 400 °C in RPBE), so that may be their error. Near or below the simulated amounts of O*, DFT's layers rebuild the face or react, so their saturation is unsure, and a real face may go on reacting."}, {"member": "Mo₃Si(110)", "note": "None up to 923 K in rev-vdW-DF2, r²SCAN+rVV10, optB88-vdW and RPBE. MoCl4 or MoOCl3 or SiO leaves as fast as its vapour pressure in the model allows at 550 to 650 °C in rev-vdW-DF2; 50 and 550 to 650 °C in optB88-vdW; 425 to 500 °C in RPBE. That rate is an upper bound, and the pressure can be several powers of ten off, so any etching, onset or end of growth there is unsure. At 150 to 175 °C in RPBE the cycles don't settle, but swing, and their mean is given. Such swings need the model's uniform layer, and may not be real. Up to 400 °C the film is etched as MoOCl3 in only some functionals (125 to 400 °C in RPBE), so that may be their error. In rev-vdW-DF2 at 50 to 400 °C a dose converts or removes nearly all of the main solid in the one layer within reach, so with a deeper reach it might go on. Near or below the simulated amounts of O*, DFT's layers rebuild the face or react, so their saturation is unsure, and a real face may go on reacting."}, {"member": "Mo₅Si₃(110)", "note": "None up to 923 K in rev-vdW-DF2, r²SCAN+rVV10, optB88-vdW and RPBE. SiO leaves as fast as its vapour pressure in the model allows at 550 to 650 °C in rev-vdW-DF2; 550 to 650 °C in optB88-vdW; 425 to 475 °C in RPBE. That rate is an upper bound, and the pressure can be several powers of ten off, so any etching, onset or end of growth there is unsure. At 325 °C in RPBE the cycles don't settle, but swing, and their mean is given. Such swings need the model's uniform layer, and may not be real. Up to 400 °C the film is etched as MoOCl3 in only some functionals (225 to 400 °C in RPBE), so that may be their error. Near or below the simulated amounts of O*, DFT's layers rebuild the face or react, so their saturation is unsure, and a real face may go on reacting."}, {"member": "hexagonal MoSi₂(10-11)", "note": "None up to 923 K in RPBE. With shared crowding, none. At 400 °C rev-vdW-DF2 favours solid SiO2 after Si2H6, by 0.73 eV an atom. The model keeps such atoms on top, for another dose to remove, so a real film may be less pure, or that solid. MoOCl3 or SiO leaves as fast as its vapour pressure in the model allows at 550 to 650 °C in rev-vdW-DF2; 50 and 550 to 650 °C in optB88-vdW. That rate is an upper bound, and the pressure can be several powers of ten off, so any etching, onset or end of growth there is unsure. Whether the film grows up to 400 °C in rev-vdW-DF2 is reversed if a metal atom can join or leave the film with one halogen, as at a kink. In rev-vdW-DF2 at 75 to 400 °C a dose converts or removes nearly all of the main solid in the one layer within reach, so with a deeper reach it might go on. Near or below the simulated amounts of Cl* and O*, DFT's layers rebuild the face or react, so their saturation is unsure, and a real face may go on reacting.", "rev-vdW-DF2": 673.0, "r²SCAN+rVV10": 823.0, "optB88-vdW": 648.0}, {"member": "tetragonal MoSi₂(110)", "note": "None up to 923 K in r²SCAN+rVV10 and RPBE. With shared crowding, 923 K. At 575 °C rev-vdW-DF2 favours solid MoO2 after MoOCl4, by 0.57 eV an atom; and SiO2 after Si2H6, by 1.14 eV an atom. The model keeps such atoms on top, for another dose to remove, so a real film may be less pure, or that solid. MoOCl3 or SiO leaves as fast as its vapour pressure in the model allows at 550 to 650 °C in rev-vdW-DF2; 50 and 550 to 650 °C in optB88-vdW; 425 to 525 °C in RPBE. That rate is an upper bound, and the pressure can be several powers of ten off, so any etching, onset or end of growth there is unsure. Up to 400 °C the film is etched as MoOCl3 in only some functionals (300 to 400 °C in RPBE), so that may be their error.", "rev-vdW-DF2": 848.0, "optB88-vdW": 823.0}, {"member": "tetragonal MoSi₂(112)", "note": "None up to 923 K in rev-vdW-DF2, r²SCAN+rVV10, optB88-vdW and RPBE. The cycles already deposit from 848 K in rev-vdW-DF2 (solid SiO2) and 873 K in optB88-vdW (solid SiO2), and only the favouring of that solid keeps this from counting. How much of it would form wasn't calculated. SiO leaves as fast as its vapour pressure in the model allows at 550 to 650 °C in rev-vdW-DF2; 550 to 650 °C in optB88-vdW; 450 °C in RPBE. That rate is an upper bound, and the pressure can be several powers of ten off, so any etching, onset or end of growth there is unsure. Up to 400 °C the film is etched as MoOCl3 in only some functionals (175 to 400 °C in RPBE), so that may be their error. Near or below the simulated amounts of Cl* and O*, DFT's layers rebuild the face or react, so their saturation is unsure, and a real face may go on reacting."}], "agreement": {"margin": 25.0, "all methods but RPBE": {"on_each_member's_sign": {"agree": 2, "disagree": 0}, "on_each_pair's_order": {"agree": 1, "disagree": 0}}, "all methods": {"on_each_member's_sign": {"agree": 2, "disagree": 0}, "on_each_pair's_order": {"agree": 1, "disagree": 0}}, "optB88-vdW against rev-vdW-DF2": {"on_each_member's_sign": {"agree": 2, "disagree": 0}, "on_each_pair's_order": {"agree": 1, "disagree": 0}, "mean_difference": -25.0, "mean_absolute_difference_as_percent_of_the_mean_size": 3.3, "mean_absolute_difference_in_changes_between_members_as_percent_of_their_mean_size": 0.0}}}, {"quantity": "the width of the film's window of self-limited growth up to 400 °C, in K (25 for each temperature in it)", "methods_and_checks": ["Our own mean-field simulations of thermal ALD on one face of the film, every 25 °C from 50 to 650 °C, with rate constants from plane-wave DFT: rev-vdW-DF2's structures and vibrations, and each functional's single points. Doses are 10 Pa of the precursor for 2 s and 100 Pa of each co-reactant for 10 s. optB88-vdW is close kin to rev-vdW-DF2, and RPBE has no dispersion, which can give a molecule a false barrier to landing. The model has only the film's own surface and buries free carbon only where a quantity says so, so it can miss the decomposition that ends a real window. It assumes that by-products never return, so that an uphill cycle can run, that a dose of Si or B limits itself, and that just one layer of a compound film can react in a cycle, and mixes freely. It also assumes that H and a co-reactant's own species don't crowd the precursor's, though in DFT's layers they do. Many windows rest on that, so a note gives rev-vdW-DF2's value with shared crowding where it differs. Each cycle has its own list of steps, whose choice can change a carbon-bearing precursor's growth hundreds of times, and decide whether there is any. A full layer can jam, since a step's products need their whole size in it, which can give a false lack of growth. Growth can be very sensitive to those sizes: making one residue 7% smaller cut one cycle's a hundredfold, and giving fragments that differ only in H their own sizes, in place of one, moved some onsets by over 200 K, in several functionals alike. Growth counts as the film's where it's near its composition, the precursor doesn't go on depositing with its residues, and no one foreign solid stays favoured, with over one atom a nm² of its foreign elements on the face, through all the doses (in unlimited growth, the precursor's) of the last cycle, or of most of the last ones where they swing. One usually is after some dose, so a real film may be impure. Growth doesn't count as self-limited where a longer dose of the precursor, or of a co-reactant with Al or Zn, was found to raise the deposit steeply, to several layers. All four functionals put every checked deposition from a halide, a carbonyl or RuO4 too far uphill, by about half of its enthalpy's mean size, so a lack of growth, or etching, may be false even where they agree. This model missed our pass mark against published processes (70% of each outcome right, and temperatures within 50 K, better than guessing their median and 75% in order). So did an earlier version, whose cases guided its changes. It ran at its own doses, on flat faces, and is fitted to no case, but wasn't built blind to any. Growth counted, self-limited or not, at any temperature that the paper tried, unless one foreign solid stayed favoured. The figures are rev-vdW-DF2's. Its new cases are too few for a pass. Of 6 processes that grew the metal, it grew it in 3, but all of those are just old cases with one more dose. In 6 that grew an oxide or a nitride, it grew no metal, but nothing else either. For 7 precursors, its temperatures of decomposition were a mean 219 K from the published ones (42% of the absolute temperature; +162 K with its sign), or 120 K (23%; +40 K) if their carbon can become graphite, against 85 K for guessing their median. Many of the published ones are only upper bounds, and one is disputed. On the old cases, which are no test of the changes, it grew the metal in 19 of the 24 that did (RPBE in 4, and rev-vdW-DF2 in 2 if every adsorbate crowds every other), and wrongly in 3 of the 11 that didn't. It was off by 78 K (16%; +58 K) in 18 lowest reported temperatures of growth, against 47 K for guessing, and by 267 K (50%; +255 K) in 8 of decomposition, or 126 K (24%; +37 K) with graphite, against 86 K. Temperatures outside 50 to 650 °C count as those ends, and without graphite 9 of the 15 precursors didn't decompose below 650 °C. Most of the processes that grew the metal burn the ligands of Ru, Rh or Ir, and none confirms the model's growth from a chloride, or of a silicide or an aluminide. The model also missed our pass mark on published processes for Co, Cu, Ni, Pt, W and four nitrides, with no silicide or aluminide among them. They were listed beforehand, but the model was then changed after runs on closely related cycles, and a few weren't calculated. In rev-vdW-DF2 it grew the metal in 13 of 15 that did (7 if every adsorbate crowds every other, and 4 in RPBE), though two of those were only a Cu precursor's own decomposition. The count stayed at 13 until more of nitrogen's steps were added, which made it 14, but that came after these results had been seen, so the gain is no test. It grew the metal in just 2 of 12 more that had been set aside as poorer tests. It grew a conducting nitride in 2 of 10 that did, and only from 450 °C. Of 28 that gave an oxide, another nitride or nothing, it wrongly grew the conductor in 11 (4 with that crowding), and nothing in 14. With O₂ or O₃ as the only co-reactant, all 12 processes of Co, Cu, Ni and W really gave oxides, but it gave the metal in 7. It was off by a mean 122 K (23% of the absolute temperature; +89 K with its sign) in 11 lowest reported temperatures of growth, most of all on the nitrides, against 79 K for guessing their median. In 11 temperatures of decomposition, many only bounds and none on Cu or Ni, it was off by 264 K (51%; +264 K), or 135 K (26%; +84 K) with graphite, against 66 K. Those figures count as 650 °C the 2 that didn't grow below that, and the 7 that didn't decompose (1 with graphite)."], "members": [{"member": "Mo(110)", "note": "MoOCl3 or SiO leaves as fast as its vapour pressure in the model allows at 550 to 650 °C in rev-vdW-DF2; 50 and 550 to 650 °C in optB88-vdW; 425 to 525 °C in RPBE. That rate is an upper bound, and the pressure can be several powers of ten off, so any etching, onset or end of growth there is unsure. Near or below the simulated amounts of O*, DFT's layers rebuild the face or react, so their saturation is unsure, and a real face may go on reacting.", "rev-vdW-DF2": 0.0, "r²SCAN+rVV10": 0.0, "optB88-vdW": 0.0, "RPBE": 0.0}, {"member": "Mo(111)", "note": "At 200 °C in optB88-vdW the cycles don't settle, but swing, and their mean is given. Such swings need the model's uniform layer, and may not be real.", "rev-vdW-DF2": 0.0, "r²SCAN+rVV10": 0.0, "optB88-vdW": 0.0, "RPBE": 0.0}, {"member": "Mo(321)", "note": "In the model all sites are alike, and each fragment and top has the best place that was found, so on this face every site can act as the step's edge, and the terraces have no paths of their own. MoO3 or MoOCl3 or SiO leaves as fast as its vapour pressure in the model allows at 550 to 650 °C in rev-vdW-DF2; 50 and 550 to 650 °C in optB88-vdW; 300 and 425 to 500 °C in RPBE. That rate is an upper bound, and the pressure can be several powers of ten off, so any etching, onset or end of growth there is unsure. At 275 to 300 °C in RPBE the cycles don't settle, but swing, and their mean is given. Such swings need the model's uniform layer, and may not be real. Up to 400 °C the film is etched as MoOCl3 in only some functionals (50 to 150 and 325 to 400 °C in RPBE), so that may be their error. Near or below the simulated amounts of O*, DFT's layers rebuild the face or react, so their saturation is unsure, and a real face may go on reacting.", "rev-vdW-DF2": 0.0, "r²SCAN+rVV10": 0.0, "optB88-vdW": 0.0, "RPBE": 0.0}, {"member": "Mo₃Si(110)", "note": "MoCl4 or MoOCl3 or SiO leaves as fast as its vapour pressure in the model allows at 550 to 650 °C in rev-vdW-DF2; 50 and 550 to 650 °C in optB88-vdW; 425 to 500 °C in RPBE. That rate is an upper bound, and the pressure can be several powers of ten off, so any etching, onset or end of growth there is unsure. At 150 to 175 °C in RPBE the cycles don't settle, but swing, and their mean is given. Such swings need the model's uniform layer, and may not be real. Up to 400 °C the film is etched as MoOCl3 in only some functionals (125 to 400 °C in RPBE), so that may be their error. In rev-vdW-DF2 at 50 to 400 °C a dose converts or removes nearly all of the main solid in the one layer within reach, so with a deeper reach it might go on. Near or below the simulated amounts of O*, DFT's layers rebuild the face or react, so their saturation is unsure, and a real face may go on reacting.", "rev-vdW-DF2": 0.0, "r²SCAN+rVV10": 0.0, "optB88-vdW": 0.0, "RPBE": 0.0}, {"member": "Mo₅Si₃(110)", "note": "SiO leaves as fast as its vapour pressure in the model allows at 550 to 650 °C in rev-vdW-DF2; 550 to 650 °C in optB88-vdW; 425 to 475 °C in RPBE. That rate is an upper bound, and the pressure can be several powers of ten off, so any etching, onset or end of growth there is unsure. At 325 °C in RPBE the cycles don't settle, but swing, and their mean is given. Such swings need the model's uniform layer, and may not be real. Up to 400 °C the film is etched as MoOCl3 in only some functionals (225 to 400 °C in RPBE), so that may be their error. Near or below the simulated amounts of O*, DFT's layers rebuild the face or react, so their saturation is unsure, and a real face may go on reacting.", "rev-vdW-DF2": 0.0, "r²SCAN+rVV10": 0.0, "optB88-vdW": 0.0, "RPBE": 0.0}, {"member": "hexagonal MoSi₂(10-11)", "note": "With shared crowding, 0 K. At 400 °C rev-vdW-DF2 favours solid SiO2 after Si2H6, by 0.73 eV an atom. The model keeps such atoms on top, for another dose to remove, so a real film may be less pure, or that solid. MoOCl3 or SiO leaves as fast as its vapour pressure in the model allows at 550 to 650 °C in rev-vdW-DF2; 50 and 550 to 650 °C in optB88-vdW. That rate is an upper bound, and the pressure can be several powers of ten off, so any etching, onset or end of growth there is unsure. Whether the film grows up to 400 °C in rev-vdW-DF2 is reversed if a metal atom can join or leave the film with one halogen, as at a kink. In rev-vdW-DF2 at 75 to 400 °C a dose converts or removes nearly all of the main solid in the one layer within reach, so with a deeper reach it might go on. Near or below the simulated amounts of Cl* and O*, DFT's layers rebuild the face or react, so their saturation is unsure, and a real face may go on reacting.", "rev-vdW-DF2": 25.0, "r²SCAN+rVV10": 0.0, "optB88-vdW": 50.0, "RPBE": 0.0}, {"member": "tetragonal MoSi₂(110)", "note": "MoOCl3 or SiO leaves as fast as its vapour pressure in the model allows at 550 to 650 °C in rev-vdW-DF2; 50 and 550 to 650 °C in optB88-vdW; 425 to 525 °C in RPBE. That rate is an upper bound, and the pressure can be several powers of ten off, so any etching, onset or end of growth there is unsure. Up to 400 °C the film is etched as MoOCl3 in only some functionals (300 to 400 °C in RPBE), so that may be their error.", "rev-vdW-DF2": 0.0, "r²SCAN+rVV10": 0.0, "optB88-vdW": 0.0, "RPBE": 0.0}, {"member": "tetragonal MoSi₂(112)", "note": "SiO leaves as fast as its vapour pressure in the model allows at 550 to 650 °C in rev-vdW-DF2; 550 to 650 °C in optB88-vdW; 450 °C in RPBE. That rate is an upper bound, and the pressure can be several powers of ten off, so any etching, onset or end of growth there is unsure. Up to 400 °C the film is etched as MoOCl3 in only some functionals (175 to 400 °C in RPBE), so that may be their error. Near or below the simulated amounts of Cl* and O*, DFT's layers rebuild the face or react, so their saturation is unsure, and a real face may go on reacting.", "rev-vdW-DF2": 0.0, "r²SCAN+rVV10": 0.0, "optB88-vdW": 0.0, "RPBE": 0.0}], "agreement": {"margin": 25.0, "all methods but RPBE": {"on_each_member's_sign": {"agree": 0, "disagree": 0, "too_close_to_tell": 8}, "on_each_pair's_order": {"agree": 0, "disagree": 0, "too_close_to_tell": 28}}, "all methods": {"on_each_member's_sign": {"agree": 0, "disagree": 0, "too_close_to_tell": 8}, "on_each_pair's_order": {"agree": 0, "disagree": 0, "too_close_to_tell": 28}}, "r²SCAN+rVV10 against rev-vdW-DF2": {"on_each_member's_sign": {"agree": 0, "disagree": 0, "too_close_to_tell": 8}, "on_each_pair's_order": {"agree": 0, "disagree": 0, "too_close_to_tell": 28}, "mean_difference": -3.12, "mean_absolute_difference_as_percent_of_the_mean_size": null, "mean_absolute_difference_in_changes_between_members_as_percent_of_their_mean_size": null}, "optB88-vdW against rev-vdW-DF2": {"on_each_member's_sign": {"agree": 0, "disagree": 0, "too_close_to_tell": 8}, "on_each_pair's_order": {"agree": 0, "disagree": 0, "too_close_to_tell": 28}, "mean_difference": 3.12, "mean_absolute_difference_as_percent_of_the_mean_size": null, "mean_absolute_difference_in_changes_between_members_as_percent_of_their_mean_size": null}, "RPBE against rev-vdW-DF2": {"on_each_member's_sign": {"agree": 0, "disagree": 0, "too_close_to_tell": 8}, "on_each_pair's_order": {"agree": 0, "disagree": 0, "too_close_to_tell": 28}, "mean_difference": -3.12, "mean_absolute_difference_as_percent_of_the_mean_size": null, "mean_absolute_difference_in_changes_between_members_as_percent_of_their_mean_size": null}}}]}